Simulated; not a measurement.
{"material": "R-3m PdCoO₂(0001) on P2₁3 RuSi(100)", "family": "metals on semiconductors and insulators", "design": {"substrate": "RuSi", "film": "PdCoO2", "fit": 1}, "method": "One abrupt interface between two stoichiometric slabs in vacuum, at 0 K, with the film strained to the substrate. Indices are on the axes of each space group's standard setting. Each crystal was relaxed beforehand in r²SCAN+rVV10 in VASP. The learned potential PET-MAD ranked its faces and endings, and with D3 chose the arrangement, and but for magnetic metals and some other magnets set the film's thinning and inner displacements and each slab's far face, which DFT holds as they are. r²SCAN+rVV10 in our DFT code (PAW, 480 eV, dipole correction) relaxed up to 6 Å on each side of the interface, and the same atoms of each slab alone, for up to three pairs of endings. The values are those of the pair with the highest work of separation less the cost of its two cuts, which is the potential's less what the bare slabs gain in DFT. Band edges are those of the unstrained bulk crystals in HSE06, plus any spin–orbit shift from r²SCAN in VASP, lined up by the atoms' potentials in each slab's middle, and followed to the interface along any field there.", "check_against_measurements": {"summary": "The barriers were compared with published measurements on 249 pairs, whatever face was measured and with a pair's two barriers related by its measured gap, and were 0.45 eV off for electrons and 0.53 for holes (root mean square), with the largest misses on wide gaps. Their differences between two substrates under one metal beat predicting none, though for electrons only narrowly without the gaps of over 5 eV, but those between two metals on one substrate didn't: they were 0.44 eV off against 0.38, though 70% of those measured at 0.2 eV or more had the right sign. The works were compared with those of 62 pairs, mostly from liquid drops on ceramics or glass and then raised by 28% (the median by which the solid metals' calculated surface energies exceed their liquids' measured surface tensions), and were 0.76 J/m² too high on average, most of all on nitrides, SiC and diamond, and their differences were worse than predicting none (1.04 against 0.54 J/m²). The dipole is unchecked. Where two metals' barriers were calculated to differ by 0.65 eV or more, the measured difference was typically a third of that, so a ranking of metals is the calculation's, and may not hold in real contacts. The 25 electron barriers that were calculated at 0.6 eV or less, with 1.5 eV or more for holes, were 0.5 eV too low on average. About a fifth of the library was added after this comparison: most of its magnets, ordered alloys and semimetals, every crystal of over 24 atoms, and those with Pr, Nd or a noble gas. Eleven electron barriers with those metals, seven of them Cr's, were then 0.77 eV off, or 0.43 without Cr on BN, which was 2.2 eV too low. Three more were stopped unfinished.", "properties": {"electron barrier": {"bar": "missed, with an error in a change of substrate of 0.63 eV, against a bar of 0.40 and 1.31 for predicting no change", "least_change_taken_as_resolved": "0.65 eV"}, "hole barrier": {"bar": "missed, with an error in a change of substrate of 0.80 eV, against a bar of 0.40 and 1.71 for predicting no change", "least_change_taken_as_resolved": "0.8 eV"}}, "failed": {"a barrier's change between two metals on one substrate": "an error of 0.44 eV, against a bar of 0.40 and 0.38 for predicting no change", "work of separation": "an error in a change of 1.04 J/m², against a bar of 0.45 and 0.54 for predicting no change"}}, "known_limit": "Against measurements of liquid metals on crystals with a gap, this method's works of separation did worse than predicting no change. They are those of ideal, clean faces, and can be many times the measured ones, above all on diamond, SiC and nitrides.", "warnings": ["Nothing tests how far the two crystals would react in time, or whether this interface could be grown. Other faces, endings or oxygen contents can give very different values."], "caution": "Some of these results are doubtful; see the notes after them.", "substrate": {"formula": "RuSi", "space_group": "P2_13", "lattice_lengths_A": [4.701, 4.701, 4.701], "face": "(100)", "cells_in_the_ending": 1, "outer_planes_before_relaxing": "RuSi, RuSi at 1.1 Å, RuSi at 2.4 Å", "on_the_relaxed_bare_face": "each element's outermost atom lies at a depth of 0.0 Å for Ru and 0.0 Å for Si", "hse06_gap_eV": 0.7, "r2scan_rvv10_gap_without_spin_orbit_coupling_eV": 0.3, "spin_orbit_coupling_included": true, "bare_ionisation_energy_eV": 4.97, "bare_electron_affinity_eV": 4.28}, "film": {"formula": "PdCoO2", "space_group": "R-3m", "lattice_lengths_A": [2.817, 2.817, 17.74], "face": "(0001)", "cells_in_the_ending": 1, "outer_planes_before_relaxing": "Pd, O at 2.0 Å, Co at 3.0 Å", "on_the_relaxed_bare_face": "each element's outermost atom lies at a depth of 0.0 Å for Pd, 2.1 Å for O and 3.0 Å for Co", "note": "The lattice lengths are the unstrained crystal's, and the bare levels the strained film's.", "bare_work_function_eV": 4.62}, "fit": "10 cells of PdCoO₂(0001) on 3 of RuSi(100), with [10-10] along [010], in 66.3 Å² and 200 atoms; the film is strained by +0.1% and −3.6% in the plane and +0.9% along its normal", "values": {"electron_barrier_eV": 0.42, "hole_barrier_eV": 0.28, "work_of_separation_J_per_m2": 4.69, "shortest_distance_across_A": 2.34, "interface_dipole_eV": -0.08}, "standard_errors": {"electron_barrier_eV": 0.2, "hole_barrier_eV": 0.2, "interface_dipole_eV": 0.2}, "definitions": {"electron_barrier_eV": "The substrate's conduction edge less the Fermi level.", "hole_barrier_eV": "The Fermi level less the substrate's valence edge.", "work_of_separation_J_per_m2": "The energy to part the interface into two relaxed slabs, with the film still strained.", "shortest_distance_across_A": "The shortest distance between an atom of the substrate and one of the film.", "interface_dipole_eV": "How far joining raises the film's levels against the substrate's, from where a common vacuum level puts them.", "standard_errors": "Rough allowances for tied endings, a field in a slab, charge in r²SCAN's bands or a semimetal's gap on the k-mesh. They aren't statistical, and leave out the method's own error."}, "search": ["the learned potential PET-MAD, with D3's dispersion, relaxed 32 placings of 2 pairs of endings, and has a work of separation of 4.73 J/m² for this one", "RuSi ends, before relaxing and in one cell of its face, in RuSi, RuSi at 1.1 Å, RuSi at 2.4 Å", "PdCoO₂ ends, before relaxing and in one cell of its face, in Pd, O at 2.0 Å, Co at 3.0 Å"], "other_endings": [], "bonding": "shortest distance across 2.34 Å (Pd–Si, the film's atom first); contacts within 1.17 times their covalent radii and 0.7 Å of both atoms' shortest: Pd–Si 18.1 per nm² at 2.34–2.73 Å, Pd–Ru 22.6 per nm² at 2.49–3.07 Å", "structure": {"cell_A": [[4.701, 0.0, 0.0], [0.0, 14.104, 0.0], [0.0, 0.0, 48.0]], "symbols": "Ru Si Si Ru Ru Si Si Ru Ru Si Si Ru Ru Si Si Ru Ru Si Si Ru Ru Si Si Ru Ru Si Si Ru Ru Si Si Ru Ru Si Si Ru Ru Si Si Ru Ru Si Si Ru Ru Si Si Ru Ru Si Si Ru Ru Si Si Ru Ru Si Si Ru Ru Si Si Ru Ru Si Si Ru Ru Si Si Ru Ru Si Si Ru Ru Si Si Ru Ru Si Si Ru Ru Si Si Ru Ru Si Si Ru Ru Si Si Ru Ru Si Si Ru Ru Si Si Ru Ru Si Si Ru Ru Si Si Ru Ru Si Si Ru Ru Si Si Ru O Co O Pd O Co O Pd O Co O Pd O Co O Pd O Co O Pd O Co O Pd O Co O Pd O Co O Pd O Co O Pd O Co O Pd O Co O Pd O Co O Pd O Co O Pd O Co O Pd O Co O Pd O Co O Pd O Co O Pd O Co O Pd O Co O Pd O Co O Pd", "substrate_atoms": 120, "positions_from_the_learned_potential_A": [[0.49, 2.01, 7.19], [2.88, 2.8, 7.22], [0.42, 4.34, 7.92], [2.85, 0.48, 8.07], [1.84, 2.91, 9.41], [4.28, 1.94, 9.41], [1.95, 0.43, 10.29], [4.15, 4.15, 10.42], [0.55, 1.79, 11.64], [2.77, 2.77, 11.8], [0.41, 4.29, 12.62], [2.92, 0.56, 12.77], [1.79, 2.92, 13.99], [4.29, 1.94, 14.14], [1.94, 0.41, 14.97], [4.14, 4.14, 15.12], [0.56, 1.79, 16.34], [2.76, 2.76, 16.49], [0.41, 4.29, 17.32], [2.92, 0.56, 17.47], [1.79, 2.92, 18.69], [4.29, 1.94, 18.84], [1.94, 0.41, 19.67], [4.14, 4.14, 19.82], [0.56, 1.79, 21.04], [2.76, 2.76, 21.19], [0.41, 4.29, 22.02], [2.92, 0.56, 22.17], [1.79, 2.92, 23.39], [4.29, 1.94, 23.54], [1.92, 0.42, 24.35], [4.14, 4.15, 24.51], [0.55, 1.8, 25.73], [2.74, 2.8, 25.87], [0.45, 4.27, 26.68], [2.84, 0.57, 26.75], [1.83, 2.85, 28.11], [4.28, 1.86, 28.23], [1.8, 0.44, 28.95], [4.2, 4.15, 28.9], [0.49, 6.71, 7.19], [2.88, 7.5, 7.22], [0.42, 9.04, 7.92], [2.85, 5.18, 8.07], [1.84, 7.62, 9.41], [4.28, 6.64, 9.41], [1.95, 5.13, 10.29], [4.15, 8.85, 10.42], [0.55, 6.49, 11.64], [2.77, 7.47, 11.8], [0.41, 8.99, 12.62], [2.92, 5.27, 12.77], [1.79, 7.62, 13.99], [4.29, 6.64, 14.14], [1.94, 5.11, 14.97], [4.14, 8.84, 15.12], [0.56, 6.49, 16.34], [2.76, 7.46, 16.49], [0.41, 8.99, 17.32], [2.92, 5.27, 17.47], [1.79, 7.62, 18.69], [4.29, 6.64, 18.84], [1.94, 5.11, 19.67], [4.14, 8.84, 19.82], [0.56, 6.49, 21.04], [2.76, 7.46, 21.19], [0.41, 8.99, 22.02], [2.92, 5.27, 22.17], [1.79, 7.62, 23.39], [4.29, 6.64, 23.54], [1.94, 5.13, 24.36], [4.15, 8.83, 24.52], [0.59, 6.51, 25.76], [2.78, 7.5, 25.94], [0.5, 8.95, 26.67], [2.89, 5.29, 26.8], [1.82, 7.52, 28.2], [4.26, 6.55, 28.5], [1.75, 5.15, 28.96], [4.3, 8.95, 28.9], [0.49, 11.41, 7.19], [2.88, 12.2, 7.22], [0.42, 13.74, 7.92], [2.85, 9.88, 8.07], [1.84, 12.32, 9.41], [4.28, 11.34, 9.41], [1.95, 9.84, 10.29], [4.15, 13.55, 10.42], [0.55, 11.19, 11.64], [2.77, 12.17, 11.8], [0.41, 13.69, 12.62], [2.92, 9.97, 12.77], [1.79, 12.32, 13.99], [4.29, 11.34, 14.14], [1.94, 9.82, 14.97], [4.14, 13.54, 15.12], [0.56, 11.19, 16.34], [2.76, 12.17, 16.49], [0.41, 13.69, 17.32], [2.92, 9.97, 17.47], [1.79, 12.32, 18.69], [4.29, 11.34, 18.84], [1.94, 9.82, 19.67], [4.14, 13.54, 19.82], [0.56, 11.19, 21.04], [2.76, 12.17, 21.19], [0.41, 13.69, 22.02], [2.92, 9.97, 22.17], [1.79, 12.32, 23.39], [4.29, 11.34, 23.54], [1.94, 9.82, 24.36], [4.14, 13.53, 24.51], [0.58, 11.18, 25.73], [2.76, 12.18, 25.89], [0.43, 13.67, 26.68], [2.9, 9.97, 26.8], [1.8, 12.23, 28.12], [4.28, 11.3, 28.38], [1.89, 9.91, 29.02], [4.19, 13.63, 28.9], [4.61, 11.67, 40.81], [0.68, 10.26, 39.92], [1.45, 8.85, 38.91], [1.45, 8.84, 36.95], [1.45, 8.84, 34.96], [4.57, 11.67, 33.99], [0.64, 10.27, 33.03], [0.59, 10.2, 30.98], [4.61, 0.39, 40.81], [0.68, 13.08, 39.92], [1.45, 11.67, 38.91], [1.45, 11.67, 36.95], [1.46, 11.67, 34.96], [4.58, 0.39, 33.98], [0.65, 13.06, 33.03], [0.7, 13.01, 30.99], [2.26, 13.08, 40.81], [3.03, 11.67, 39.92], [3.8, 10.26, 38.91], [3.8, 10.26, 36.95], [3.81, 10.25, 34.96], [2.23, 13.07, 33.99], [2.99, 11.66, 32.98], [3.01, 11.65, 30.66], [4.61, 3.21, 40.81], [0.68, 1.8, 39.92], [1.45, 0.38, 38.91], [1.45, 0.38, 36.95], [1.46, 0.38, 34.96], [4.57, 3.19, 33.97], [0.63, 1.79, 32.97], [0.52, 1.81, 30.54], [2.26, 1.8, 40.81], [3.03, 0.39, 39.92], [3.8, 13.08, 38.91], [3.8, 13.08, 36.95], [3.82, 13.08, 34.96], [2.2, 1.8, 33.98], [2.97, 0.39, 33.04], [2.94, 0.38, 30.99], [4.61, 6.03, 40.81], [0.68, 4.62, 39.92], [1.45, 3.21, 38.91], [1.45, 3.2, 36.95], [1.45, 3.21, 34.96], [4.57, 6.03, 33.99], [0.65, 4.62, 33.06], [0.65, 4.64, 31.06], [2.26, 4.62, 40.81], [3.03, 3.21, 39.92], [3.8, 1.79, 38.91], [3.8, 1.79, 36.95], [3.8, 1.79, 34.95], [2.23, 4.61, 33.99], [2.97, 3.19, 33.0], [2.87, 3.18, 30.9], [4.61, 8.85, 40.81], [0.68, 7.44, 39.92], [1.45, 6.03, 38.91], [1.45, 6.02, 36.95], [1.46, 6.02, 34.96], [4.57, 8.84, 33.98], [0.63, 7.42, 33.0], [0.63, 7.44, 30.85], [2.26, 7.44, 40.81], [3.03, 6.03, 39.92], [3.8, 4.62, 38.91], [3.8, 4.61, 36.95], [3.81, 4.61, 34.96], [2.21, 7.43, 33.98], [2.99, 6.03, 32.99], [3.03, 6.01, 30.74], [2.26, 10.26, 40.81], [3.03, 8.85, 39.92], [3.8, 7.44, 38.91], [3.8, 7.43, 36.95], [3.8, 7.44, 34.96], [2.22, 10.26, 33.99], [2.97, 8.84, 33.03], [2.92, 8.82, 31.0]], "relaxed_positions_A": [[0.49, 2.01, 7.19], [2.88, 2.8, 7.22], [0.42, 4.34, 7.92], [2.85, 0.48, 8.07], [1.84, 2.91, 9.41], [4.28, 1.94, 9.41], [1.95, 0.43, 10.29], [4.15, 4.15, 10.42], [0.55, 1.79, 11.64], [2.77, 2.77, 11.8], [0.41, 4.29, 12.62], [2.92, 0.56, 12.77], [1.79, 2.92, 13.99], [4.29, 1.94, 14.14], [1.94, 0.41, 14.97], [4.14, 4.14, 15.12], [0.56, 1.79, 16.34], [2.76, 2.76, 16.49], [0.41, 4.29, 17.32], [2.92, 0.56, 17.47], [1.79, 2.92, 18.69], [4.29, 1.94, 18.84], [1.94, 0.41, 19.67], [4.14, 4.14, 19.82], [0.56, 1.79, 21.04], [2.76, 2.76, 21.19], [0.41, 4.29, 22.02], [2.92, 0.56, 22.17], [1.79, 2.92, 23.39], [4.29, 1.94, 23.54], [1.92, 0.42, 24.37], [4.14, 4.14, 24.5], [0.54, 1.8, 25.73], [2.75, 2.8, 25.89], [0.44, 4.29, 26.69], [2.84, 0.57, 26.77], [1.82, 2.88, 28.09], [4.27, 1.86, 28.23], [1.84, 0.38, 29.0], [4.22, 4.14, 28.95], [0.49, 6.71, 7.19], [2.88, 7.5, 7.22], [0.42, 9.04, 7.92], [2.85, 5.18, 8.07], [1.84, 7.62, 9.41], [4.28, 6.64, 9.41], [1.95, 5.13, 10.29], [4.15, 8.85, 10.42], [0.55, 6.49, 11.64], [2.77, 7.47, 11.8], [0.41, 8.99, 12.62], [2.92, 5.27, 12.77], [1.79, 7.62, 13.99], [4.29, 6.64, 14.14], [1.94, 5.11, 14.97], [4.14, 8.84, 15.12], [0.56, 6.49, 16.34], [2.76, 7.46, 16.49], [0.41, 8.99, 17.32], [2.92, 5.27, 17.47], [1.79, 7.62, 18.69], [4.29, 6.64, 18.84], [1.94, 5.11, 19.67], [4.14, 8.84, 19.82], [0.56, 6.49, 21.04], [2.76, 7.46, 21.19], [0.41, 8.99, 22.02], [2.92, 5.27, 22.17], [1.79, 7.62, 23.39], [4.29, 6.64, 23.54], [1.94, 5.12, 24.37], [4.14, 8.83, 24.5], [0.58, 6.5, 25.73], [2.78, 7.48, 25.93], [0.47, 8.98, 26.68], [2.9, 5.28, 26.82], [1.79, 7.54, 28.13], [4.24, 6.54, 28.55], [1.81, 5.15, 29.01], [4.3, 8.91, 28.94], [0.49, 11.41, 7.19], [2.88, 12.2, 7.22], [0.42, 13.74, 7.92], [2.85, 9.88, 8.07], [1.84, 12.32, 9.41], [4.28, 11.34, 9.41], [1.95, 9.84, 10.29], [4.15, 13.55, 10.42], [0.55, 11.19, 11.64], [2.77, 12.17, 11.8], [0.41, 13.69, 12.62], [2.92, 9.97, 12.77], [1.79, 12.32, 13.99], [4.29, 11.34, 14.14], [1.94, 9.82, 14.97], [4.14, 13.54, 15.12], [0.56, 11.19, 16.34], [2.76, 12.17, 16.49], [0.41, 13.69, 17.32], [2.92, 9.97, 17.47], [1.79, 12.32, 18.69], [4.29, 11.34, 18.84], [1.94, 9.82, 19.67], [4.14, 13.54, 19.82], [0.56, 11.19, 21.04], [2.76, 12.17, 21.19], [0.41, 13.69, 22.02], [2.92, 9.97, 22.17], [1.79, 12.32, 23.39], [4.29, 11.34, 23.54], [1.93, 9.81, 24.37], [4.13, 13.53, 24.51], [0.57, 11.18, 25.72], [2.76, 12.17, 25.9], [0.41, 13.68, 26.7], [2.89, 9.97, 26.81], [1.77, 12.25, 28.08], [4.25, 11.28, 28.44], [1.93, 9.87, 29.05], [4.18, 13.62, 28.94], [4.61, 11.67, 40.89], [0.68, 10.26, 40.0], [1.44, 8.84, 39.0], [1.45, 8.84, 37.03], [1.45, 8.84, 35.04], [4.56, 11.67, 34.05], [0.64, 10.27, 33.09], [0.61, 10.19, 31.0], [4.61, 0.38, 40.89], [0.68, 13.08, 40.0], [1.44, 11.67, 39.0], [1.45, 11.66, 37.03], [1.45, 11.67, 35.04], [4.58, 0.39, 34.05], [0.63, 13.07, 33.09], [0.74, 13.02, 31.02], [2.26, 13.08, 40.89], [3.03, 11.67, 40.0], [3.79, 10.26, 39.0], [3.8, 10.25, 37.03], [3.81, 10.25, 35.04], [2.23, 13.07, 34.06], [2.99, 11.66, 33.05], [3.04, 11.62, 30.64], [4.61, 3.2, 40.89], [0.68, 1.79, 40.0], [1.44, 0.38, 39.0], [1.45, 0.38, 37.03], [1.45, 0.38, 35.04], [4.57, 3.18, 34.04], [0.63, 1.79, 33.04], [0.55, 1.8, 30.47], [2.26, 1.79, 40.89], [3.03, 0.38, 40.0], [3.79, 13.08, 39.0], [3.8, 13.07, 37.03], [3.81, 13.08, 35.04], [2.21, 1.79, 34.05], [2.98, 0.38, 33.1], [2.98, 0.37, 31.06], [4.61, 6.03, 40.89], [0.68, 4.61, 40.0], [1.44, 3.2, 39.0], [1.45, 3.2, 37.03], [1.45, 3.2, 35.03], [4.57, 6.03, 34.06], [0.64, 4.61, 33.12], [0.67, 4.62, 31.11], [2.26, 4.62, 40.89], [3.03, 3.2, 40.0], [3.79, 1.79, 39.0], [3.8, 1.79, 37.03], [3.8, 1.79, 35.03], [2.23, 4.61, 34.06], [2.98, 3.2, 33.06], [2.88, 3.16, 30.95], [4.61, 8.85, 40.89], [0.68, 7.44, 40.0], [1.44, 6.02, 39.0], [1.45, 6.02, 37.03], [1.46, 6.02, 35.04], [4.58, 8.84, 34.06], [0.64, 7.42, 33.06], [0.65, 7.41, 30.85], [2.26, 7.44, 40.89], [3.03, 6.02, 40.0], [3.79, 4.61, 39.0], [3.8, 4.61, 37.03], [3.81, 4.61, 35.04], [2.22, 7.42, 34.06], [2.99, 6.03, 33.06], [3.06, 5.97, 30.8], [2.26, 10.26, 40.89], [3.03, 8.85, 40.0], [3.79, 7.43, 39.0], [3.8, 7.43, 37.03], [3.81, 7.43, 35.04], [2.22, 10.26, 34.06], [2.97, 8.83, 33.11], [2.95, 8.84, 31.07]], "largest_force_eV_per_A": 0.047}, "notes_on_the_results": {"warnings": ["Alone, the slab of RuSi has states deep in its gap, as a face that isn't fully reconstructed does. Its bare levels, the dipole and the work may therefore be far from a real surface's, and so may the line-up where the crystals hardly bond.", "The Fermi level has reached r²SCAN's own valence band, whose carriers hold it back, so the barriers are less sure. The edges are read just behind the relaxed atoms."]}, "run_times": ["structure search with the learned potential PET-MAD and D3 (200 atoms): 294 s on 16 vCPUs (AMD EPYC).", "r²SCAN+rVV10 potentials and edges of a bulk crystal in our DFT code (8 atoms): 6 s on 16 vCPUs (AMD EPYC).", "HSE06 band edges of a bulk crystal in our DFT code (8 atoms): 9 s on 16 vCPUs (AMD EPYC).", "r²SCAN+rVV10 relaxation of a slab in our DFT code, 3 runs (80 to 200 atoms): 260 to 1,545 s each on 16 vCPUs (AMD EPYC, Intel Xeon).", "r²SCAN+rVV10 single point of a slab in our DFT code, 3 runs (80 to 200 atoms): 105 to 887 s each on 16 vCPUs (AMD EPYC, Intel Xeon)."]}